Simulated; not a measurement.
{"reaction": "Rh(C2H4)(acac) + H2S → RhH(C2H4)(acac)(SH)", "what": "Oxidative addition in the gas: the metal inserts into the S–H bond of H2S.", "abbreviations": {"acac": "acetylacetonate, C5H7O2"}, "about": "One reaction of two uncharged molecules in the gas. The first is a precursor for atomic layer or chemical vapour deposition, a fragment of one or the product of its earlier exchanges, and the other a co-reactant, etchant, by-product or radical that it may meet. Such reactions run where doses overlap, and are only analogues of those on a surface. The reaction was listed by rule, so the same pair may react faster in another way, and its molecules may never have been made. Each is taken as a monomer, though some, such as BH3 and many of Al's, dimerise. Formulas show which atoms are joined, and no multiple bonds.", "method": {"program": "PySCF 2.15.1, in Gaussian basis sets with density fitting. Elements beyond Kr have scalar-relativistic core potentials, and lighter ones no relativity.", "search": "The learned potential OrbMol-v2 searched each molecule's shapes, conformers and spins. It sought the path from random guesses with the bonds half made, and by drawing the free molecules together, and followed each saddle down on both sides. Isomers of one complex are taken to interconvert freely.", "structures": "The lowest few forms of each molecule and the lowest path's saddles were relaxed in ωB97X-D3(BJ), in def2-TZVP with def2-SVP on C and H. So were that path's intermediates, and the reactants' complex and the deepest one where the potential binds them by over 34 kJ/mol, in one whole spin. That functional also gave the harmonic vibrations (by finite differences), the dipoles, the Mayer bond orders and the Hirshfeld charges, whose free atoms are spherical, spin-restricted Hartree–Fock ones.", "energies": "Single points on those structures in def2-TZVPD, with no counterpoise correction. ωB97M-V is the main method, and each molecule has the spin that is lowest in it. Open shells are unrestricted, and so is a singlet saddle, pair's complex or molecule with a partly filled d shell, where ωB97X-D3(BJ) finds that lower. Those states were tested for stability only in that functional, from which the others start. The d⁰ molecules of Cr, Ru and Os were tested too, unless a doubt says otherwise, but are taken as open shells only where all four functionals prefer that by 8 kJ/mol or more, since exact exchange favours it. Other singlet molecules are restricted and untested. r²SCAN has no exact exchange, and usually puts barriers too low. Spin–orbit coupling is left out, but for the levels of free O, OH and halogen atoms, which are from separate first-order PBE0 runs in our DFT code.", "thermal_terms": "Ideal gases at 1 bar, of rigid rotors with unscaled harmonic vibrations, each in one conformer. The entropy of modes under about 100 cm⁻¹ is damped by Grimme's formula. All the methods share these terms.", "rates": "Transition-state theory from the free reactants over each saddle, with Eckart's tunnelling. That is in series with their meeting, as hard spheres 5 Å across, and with the products' parting, by detailed balance with such a meeting (or for a single product, with its falling apart at kT/h). They're forward rates, in the limit of high pressure, with any complex in a steady state. An error of 10 kJ/mol changes one eightfold at 300 °C. The shared entropies' error can be tenfold too, and isn't in the spread."}, "known_errors": ["Against measurements on small molecules, ωB97M-V missed three of our five marks. Its reaction enthalpies are off by 7 kJ/mol on average (8%) in 27 cases with no transition metal, which passed, and by 20 (24%) in 14 with one, which missed. Its 16 rates of abstraction are off threefold on average, which passed. Its 12 other rates are off twentyfold, and their changes between like cases by 106%, which missed. The worst are its only two of transition metals: Ti(NMe2)4 with NH3 is ten million times too slow, for no known reason, and Fe(CO)4 with H2, which changes spin, 20,000 times too fast. Its 20 activation energies are off by 7 kJ/mol (42%), which missed. In that order CCSD(T), which lacks that Ti case, is off by 6%, 16%, elevenfold, eightfold and 21%. Four more cases have no calculated rate. Nearly all the rates are of silanes and germanes, and none is of Mo, W, Ru, Rh or Ir, nor of an exchange between centres, a silylation, an addition to an oxo or a transfer of O.", "In 47 random cases with a rate, most of them small, a separate search from other random starts gave one over ten times higher in 1 (2%), by 300,000 times, and over ten times lower in 2.", "DFT refines only the potential's lowest saddle for a stage, unless that fails. "], "molecules": {"Rh(C2H4)(acac)": {"spin": "singlet", "other_spins_over_it_kJ_mol": {"triplet": {"ωB97M-V": 33.1, "PW6B95-D3(BJ)": 39.2, "PBE0-D3(BJ)": 32.6, "r²SCAN-D4": 37.9}}, "charges_e": ["Rh +0.33"], "dipole_D": 1.58, "symmetry_number": 1}, "H2S": {"spin": "singlet", "reacting_bonds": ["S–H 1.34 Å, order 0.99"], "charges_e": ["S -0.13"], "dipole_D": 1.16, "symmetry_number": 2}, "RhH(C2H4)(acac)(SH)": {"spin": "singlet", "reacting_bonds": ["Rh–S 2.26 Å, order 1.06", "Rh–H 1.49 Å, order 0.92"], "charges_e": ["Rh +0.40"], "dipole_D": 4.49, "symmetry_number": 1}}, "the_parted_bond_in_the_product": "S–H 2.68 Å, order 0.04", "reaction_enthalpy_at_298_K_kJ_mol": {"ωB97M-V": -99.1, "PW6B95-D3(BJ)": -99.0, "PBE0-D3(BJ)": -111.0, "r²SCAN-D4": -137.5, "range": "38.5 kJ/mol, 34% of their mean size", "signs": "agree"}, "of_which_zero_point_kJ_mol": 10.0, "reaction_entropy_at_298_K_J_mol_K": -154.9, "ωB97M-V_reaction_free_energy_at_1_bar_kJ_mol": {"100 °C": -41.1, "200 °C": -25.5, "300 °C": -10.1, "400 °C": 5.1}, "paths": [{"whole_spin": "singlet", "tries": 104, "path": "The lowest found. A lower one may exist.", "stages": [{"saddle_between": "the reactants' complex and the product, by descents on the potential, whose saddle is like this one", "imaginary_mode_cm-1": "508i", "enthalpy_over_the_free_reactants_at_298_K_kJ_mol": {"ωB97M-V": -91.5, "PW6B95-D3(BJ)": -95.3, "PBE0-D3(BJ)": -108.8, "r²SCAN-D4": -132.5, "range": "41.0 kJ/mol, 38% of their mean size", "signs": "agree"}, "of_which_zero_point_kJ_mol": 6.2, "entropy_at_298_K_J_mol_K": -159.7, "parting": ["S–H 1.86 Å, order 0.29"], "forming": ["Rh–S 2.29 Å, order 0.87", "Rh–H 1.53 Å, order 0.70"], "charge_on_the_first_reactants_atoms_e": 0.14, "structure_Å": "Rh 0.00 0.00 0.00; C -1.33 1.55 -0.61; H -1.58 1.31 -1.65; H -0.88 2.53 -0.44; C -1.92 0.85 0.43; H -1.95 1.27 1.44; H -2.64 0.04 0.23; C -1.52 -3.16 -2.55; H -1.11 -4.13 -2.87; H -1.74 -2.54 -3.43; H -2.47 -3.33 -2.02; C -0.58 -2.41 -1.64; O -1.01 -1.28 -1.25; C 0.66 -2.99 -1.30; H 0.88 -3.97 -1.70; C 1.65 -2.40 -0.48; C 2.93 -3.16 -0.22; H 3.05 -3.29 0.86; H 2.95 -4.13 -0.72; H 3.78 -2.55 -0.57; O 1.59 -1.26 0.08; S 1.17 1.56 1.19; H 0.04 0.12 1.53; H 2.22 0.79 1.53"}], "lowest_complexes_found": [{"what": "the reactants' complex", "enthalpy_over_the_free_reactants_at_298_K_kJ_mol": {"ωB97M-V": -121.3, "PW6B95-D3(BJ)": -122.1, "PBE0-D3(BJ)": -131.9, "r²SCAN-D4": -141.1, "range": "19.8 kJ/mol, 15% of their mean size", "signs": "agree"}, "entropy_at_298_K_J_mol_K": -150.7, "parting": ["S–H 1.35 Å, order 0.95"], "forming": ["Rh–S 2.26 Å, order 0.72", "Rh–H 2.87 Å, order 0.00"], "charge_on_the_first_reactants_atoms_e": -0.19}]}], "rates": {"°C": [100, 200, 300, 400], "log10_rate_constant_cm3_per_molecule_and_s": {"ωB97M-V": [-9.4, -9.3, -9.3, -9.3], "PW6B95-D3(BJ)": [-9.4, -9.3, -9.3, -9.3], "PBE0-D3(BJ)": [-9.4, -9.3, -9.3, -9.3], "r²SCAN-D4": [-9.4, -9.3, -9.3, -9.3], "range": [0.0, 0.0, 0.0, 0.0]}, "ωB97M-V_log10_chance_per_collision": [0.0, 0.0, 0.0, 0.0], "ωB97M-V_limited_at_300_°C_by": "the reactants' meeting, so this is only a ceiling, and the need to line up can make the real rate far lower", "ωB97M-V_tunnelling_factor_at_the_highest_saddle": [1.0, 1.0, 1.0, 1.0]}, "doubts": ["A single product has to lose its energy in collisions, so at a reactor's low pressure the rate can be far lower, or the product may fall apart in another way.", "Some of these results are doubtful; see the notes after them."], "notes_on_the_results": {"doubts": ["Its highest saddle lies below the free reactants in electronic energy, where transition-state theory overstates the rate. No barrier was sought on the way into the complex before it."]}, "run_times": ["search over shapes, conformers and spins, with the learned potential OrbMol-v2, 3 runs (3 to 24 atoms): 6 to 115 s each on 4 vCPUs (AMD EPYC, Intel Xeon).", "ωB97X-D3(BJ) relaxations and vibrations, and single points in four functionals, in PySCF (21 atoms): 4,312 s on 8 vCPUs (AMD EPYC).", "ωB97X-D3(BJ) relaxations and vibrations, and single points in four functionals, in PySCF (3 atoms): 7 s on 4 vCPUs (Intel Xeon).", "ωB97X-D3(BJ) relaxations and vibrations, and single points in four functionals, in PySCF (24 atoms): 3,932 s on 16 vCPUs (AMD EPYC).", "search for a reaction's path, with the learned potential OrbMol-v2 (24 atoms): 778 s on 16 vCPUs (AMD EPYC).", "ωB97X-D3(BJ) saddle search and vibrations, and single points in four functionals, in PySCF (24 atoms): 2,314 s on 16 vCPUs (AMD EPYC).", "ωB97X-D3(BJ) relaxation of a complex, its vibrations, and single points in four functionals, in PySCF (24 atoms): 2,322 s on 16 vCPUs (AMD EPYC)."]}